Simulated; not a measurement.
{"formula": "Ba2Sb2O2Se3", "space_group": "C2/m", "property": "infrared spectrum", "method": {"name": "r²SCAN+rVV10, from the harmonic vibrations at Γ and the Born charges, with the response to a field in r²SCAN", "program": "dft", "known_error": "In our tests of r²SCAN on 200 measured infrared and Raman lines of 41 crystals, half of the frequencies were within 1.6% and nine in ten within 7%, soft ones worst, but no intensity was compared with a measurement."}, "notes": ["By symmetry, the optical modes are 8Ag + 4Bg, seen in Raman spectra alone; and 4Au + 8Bu, seen in infrared spectra alone.", "Only a few kinds of bond are examined in naming a mode's motion, so it may also stretch others.", "The lines are at their harmonic, transverse frequencies, and a negative one is imaginary. Stability away from Γ wasn't calculated. Intensities are areas, averaged over directions and for a mole of the formula as it's written. A relative one has the largest as 100, and is null where symmetry forbids the line. Brackets give the direction of the field that is absorbed. Only the main shares of the kinetic energy are given.", "The values leave out spin–orbit coupling.", "The remaining notes are on the crystal's structure and ground state.", "Without spin–orbit coupling, a narrow gap in r²SCAN+rVV10 of a compound of Sb, Te, Hg or Tl can be too wide as well as too narrow."], "caution": "Some of these results are doubtful; see the notes after them.", "values": {"infrared_active_lines": 12, "strongest_line_cm-1": null, "as_calculated_for_the_unstable_structure": {"strongest_line_cm-1": null, "its_intensity_km_per_mol": null, "total_intensity_km_per_mol": 5908, "highest_polar_longitudinal_frequency_cm-1": 636, "lines": [{"frequency_cm-1": -33, "symmetry": "Au (∥ b)", "relative_intensity": 100, "raman_active": false, "kinetic_energy": "Sb 58%, Se 41%", "motion": "stretches Sb–Se"}, {"frequency_cm-1": 54, "symmetry": "Bg", "relative_intensity": null, "raman_active": true, "kinetic_energy": "Sb 67%, Ba 25%", "motion": "shifts SbO groups"}, {"frequency_cm-1": 63, "symmetry": "Bu (⊥ b)", "relative_intensity": 11, "raman_active": false, "kinetic_energy": "Se 75%, Ba 22%"}, {"frequency_cm-1": 73, "symmetry": "Ag", "relative_intensity": null, "raman_active": true, "kinetic_energy": "Se 62%, Ba 24%"}, {"frequency_cm-1": 77, "symmetry": "Ag", "relative_intensity": null, "raman_active": true, "kinetic_energy": "Sb 35%, Se 31%, Ba 30%"}, {"frequency_cm-1": 81, "symmetry": "Au (∥ b)", "relative_intensity": 9, "raman_active": false, "kinetic_energy": "Ba 60%, Se 29%"}, {"frequency_cm-1": 85, "symmetry": "Bg", "relative_intensity": null, "raman_active": true, "kinetic_energy": "Ba 72%, Sb 28%"}, {"frequency_cm-1": 96, "symmetry": "Bu (⊥ b)", "relative_intensity": 7, "raman_active": false, "kinetic_energy": "Ba 47%, Se 46%"}, {"frequency_cm-1": 100, "symmetry": "Ag", "relative_intensity": null, "raman_active": true, "kinetic_energy": "Ba 46%, Sb 33%, Se 18%"}, {"frequency_cm-1": 105, "symmetry": "Bg", "relative_intensity": null, "raman_active": true, "kinetic_energy": "Se 94%", "motion": "stretches Sb–Se"}, {"frequency_cm-1": 113, "symmetry": "Ag", "relative_intensity": null, "raman_active": true, "kinetic_energy": "Ba 46%, Se 34%, Sb 19%"}, {"frequency_cm-1": 120, "symmetry": "Bu (⊥ b)", "relative_intensity": 12, "raman_active": false, "kinetic_energy": "Sb 55%, Se 34%", "motion": "stretches Sb–Se"}, {"frequency_cm-1": 130, "symmetry": "Bu (⊥ b)", "relative_intensity": 22, "raman_active": false, "kinetic_energy": "Se 74%, Ba 21%"}, {"frequency_cm-1": 131, "symmetry": "Au (∥ b)", "relative_intensity": 0, "raman_active": false, "kinetic_energy": "Se 99%", "motion": "stretches Sb–Se"}, {"frequency_cm-1": 143, "symmetry": "Ag", "relative_intensity": null, "raman_active": true, "kinetic_energy": "Ba 49%, Sb 40%"}, {"frequency_cm-1": 152, "symmetry": "Bu (⊥ b)", "relative_intensity": 6, "raman_active": false, "kinetic_energy": "Se 57%, Sb 23%, Ba 18%", "motion": "stretches Sb–Se"}, {"frequency_cm-1": 156, "symmetry": "Bu (⊥ b)", "relative_intensity": 3, "raman_active": false, "kinetic_energy": "Se 49%, Sb 36%", "motion": "stretches Sb–Se"}, {"frequency_cm-1": 176, "symmetry": "Ag", "relative_intensity": null, "raman_active": true, "kinetic_energy": "Se 49%, Sb 43%", "motion": "stretches Sb–Se"}, {"frequency_cm-1": 289, "symmetry": "Au (∥ b)", "relative_intensity": 38, "raman_active": false, "kinetic_energy": "O 95%", "motion": "turns SbO groups"}, {"frequency_cm-1": 289, "symmetry": "Ag", "relative_intensity": null, "raman_active": true, "kinetic_energy": "O 94%", "motion": "turns SbO groups"}, {"frequency_cm-1": 298, "symmetry": "Bu (⊥ b)", "relative_intensity": 26, "raman_active": false, "kinetic_energy": "O 92%", "motion": "turns SbO groups"}, {"frequency_cm-1": 299, "symmetry": "Bg", "relative_intensity": null, "raman_active": true, "kinetic_energy": "O 97%", "motion": "turns SbO groups"}, {"frequency_cm-1": 584, "symmetry": "Bu (⊥ b)", "relative_intensity": 69, "raman_active": false, "kinetic_energy": "O 90%", "motion": "stretches Sb–O"}, {"frequency_cm-1": 618, "symmetry": "Ag", "relative_intensity": null, "raman_active": true, "kinetic_energy": "O 90%", "motion": "stretches Sb–O"}]}}, "structure": {"cell": {"a": 13.799, "b": 4.124, "c": 9.844, "beta": 124.41}, "sites": [["Ba", "4i", 0.0937, 0, 0.3903], ["Sb", "4i", 0.3129, 0, 0.8584], ["O", "4i", 0.3152, 0, 0.662], ["Se", "2a", 0, 0, 0], ["Se", "4i", 0.3586, 0, 0.2843]], "relaxed_in": "r²SCAN+rVV10", "starting_structure": "a guess, made by putting other elements into another crystal's structure, and relaxing or resizing it with learned potentials"}, "ground_state": {"method": "r²SCAN+rVV10", "program": "dft", "energy_above_hull_meV_per_atom": 0, "magnetic_order": "none"}, "notes_on_the_results": {"notes": ["The mode at 33i cm⁻¹ would give the strongest line if its frequency were real. No line or strength counts as a value, since the structure is unstable.", "The Born charges, as means over directions and each element's atoms, are 3.03 for Ba, 4.77 for Sb, −2.56 for O and −3.49 for Se. A line's dipole needn't follow from the mean Born charges, since their principal values run from 2.31 to 7.70 for Sb, from −3.24 to −1.96 for O and from −5.44 to −1.33 for Se.", "An imaginary frequency means that in r²SCAN+rVV10 the crystal would distort along that vibration. Moving the atoms along the vibration at 33i cm⁻¹ would lower the space group to C2."]}, "run_times": {"this_property": ["r²SCAN+rVV10 finite-difference Γ-point phonons with their ground state, 2 runs (9 atoms): 2.9 min (108 k-points) and 7.2 min (400 k-points) on 16 vCPUs (Intel Xeon).", "r²SCAN DFPT permittivity and Born charges with their ground state (9 atoms, 108 k-points, further k-points of its own for the field's response): 57 s on 16 vCPUs (AMD EPYC).", "Together these used 3.0 vCPU-hours."]}}